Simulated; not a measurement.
{"series": "OH replaced by X (1.0 per nm², or 1/12 for each (1×1) cell of the unreconstructed face), on GaN(0001), with OH on three in four of the top Ga atoms and H₂O on the rest", "what_changes": "the halogen X", "about": "These values are gathered from the members' own records, and the series may have further members that aren't given here. A pair of members is compared in the methods that have both. The methods disagree on it if two put it in opposite orders, each by more than any stated margin, and it's otherwise too close to tell if one is within that margin. Signs are counted likewise. A percentage is null where the mean size is within the margin. Agreement between methods doesn't show that they're right.", "quantities": [{"quantity": "the mean energy of OH(surface) + HX(g) → X(surface) + H₂O(g), in eV", "methods_and_checks": ["r²SCAN+rVV10, on the lowest structures that a search on learned potentials and DFT's relaxations found. A mean or a change counts from the starting surface. RPBE, rev-vdW-DF2 and HSE06 are single points on the r²SCAN+rVV10 structures and lattice, and of those only rev-vdW-DF2 has dispersion. The cell keeps the untreated lattice, so a modified layer can be strained. Energies have no zero-point, thermal or spin–orbit terms, and none is a barrier. These values haven't been checked against measurements. "], "members": [{"member": "F", "note": "The added atoms lie on the surface, and break none of its back bonds. Its own record lists a doubt.", "r²SCAN+rVV10": -0.37, "RPBE": -0.47, "rev-vdW-DF2": -0.34, "HSE06": -0.41}, {"member": "Cl", "note": "The added atoms lie on the surface, and break none of its back bonds. Its own record lists a doubt.", "r²SCAN+rVV10": -0.66, "RPBE": -0.48, "rev-vdW-DF2": -0.61, "HSE06": -0.62}, {"member": "Br", "note": "The added atoms lie on the surface, and break none of its back bonds. Its own record lists a doubt.", "r²SCAN+rVV10": -0.77, "RPBE": -0.5, "rev-vdW-DF2": -0.7, "HSE06": -0.7}], "agreement": {"margin": 0.03, "all methods": {"on_each_member's_sign": {"agree": 3, "disagree": 0}, "on_each_pair's_order": {"agree": 0, "disagree": 0, "too_close_to_tell": 3}}, "RPBE against r²SCAN+rVV10": {"on_each_member's_sign": {"agree": 3, "disagree": 0}, "on_each_pair's_order": {"agree": 0, "disagree": 0, "too_close_to_tell": 3}, "mean_difference": 0.117, "mean_absolute_difference_as_percent_of_the_mean_size": 30.6, "mean_absolute_difference_in_changes_between_members_as_percent_of_their_mean_size": 92.5}, "rev-vdW-DF2 against r²SCAN+rVV10": {"on_each_member's_sign": {"agree": 3, "disagree": 0}, "on_each_pair's_order": {"agree": 3, "disagree": 0}, "mean_difference": 0.05, "mean_absolute_difference_as_percent_of_the_mean_size": 8.3, "mean_absolute_difference_in_changes_between_members_as_percent_of_their_mean_size": 10.0}, "HSE06 against r²SCAN+rVV10": {"on_each_member's_sign": {"agree": 3, "disagree": 0}, "on_each_pair's_order": {"agree": 3, "disagree": 0}, "mean_difference": 0.0233, "mean_absolute_difference_as_percent_of_the_mean_size": 8.3, "mean_absolute_difference_in_changes_between_members_as_percent_of_their_mean_size": 27.5}}}, {"quantity": "the rise of the vacuum level over the slab's inside, in eV", "methods_and_checks": ["r²SCAN+rVV10, on the lowest structures that a search on learned potentials and DFT's relaxations found. A mean or a change counts from the starting surface. RPBE, rev-vdW-DF2 and HSE06 are single points on the r²SCAN+rVV10 structures and lattice, and of those only rev-vdW-DF2 has dispersion. The cell keeps the untreated lattice, so a modified layer can be strained. Energies have no zero-point, thermal or spin–orbit terms, and none is a barrier. These values haven't been checked against measurements. "], "members": [{"member": "F", "note": "Its own record lists a doubt.", "r²SCAN+rVV10": 0.16, "RPBE": 0.16, "rev-vdW-DF2": 0.16, "HSE06": 0.17}, {"member": "Cl", "note": "Its own record lists a doubt.", "r²SCAN+rVV10": 0.12, "RPBE": 0.12, "rev-vdW-DF2": 0.12, "HSE06": 0.12}, {"member": "Br", "note": "Its own record lists a doubt.", "r²SCAN+rVV10": 0.12, "RPBE": 0.11, "rev-vdW-DF2": 0.1, "HSE06": 0.11}], "agreement": {"margin": 0.03, "all methods": {"on_each_member's_sign": {"agree": 3, "disagree": 0}, "on_each_pair's_order": {"agree": 2, "disagree": 0, "too_close_to_tell": 1}}, "RPBE against r²SCAN+rVV10": {"on_each_member's_sign": {"agree": 3, "disagree": 0}, "on_each_pair's_order": {"agree": 2, "disagree": 0, "too_close_to_tell": 1}, "mean_difference": -0.00333, "mean_absolute_difference_as_percent_of_the_mean_size": 2.5, "mean_absolute_difference_in_changes_between_members_as_percent_of_their_mean_size": null}, "rev-vdW-DF2 against r²SCAN+rVV10": {"on_each_member's_sign": {"agree": 3, "disagree": 0}, "on_each_pair's_order": {"agree": 2, "disagree": 0, "too_close_to_tell": 1}, "mean_difference": -0.00667, "mean_absolute_difference_as_percent_of_the_mean_size": 5.0, "mean_absolute_difference_in_changes_between_members_as_percent_of_their_mean_size": null}, "HSE06 against r²SCAN+rVV10": {"on_each_member's_sign": {"agree": 3, "disagree": 0}, "on_each_pair's_order": {"agree": 2, "disagree": 0, "too_close_to_tell": 1}, "mean_difference": 0.0, "mean_absolute_difference_as_percent_of_the_mean_size": 5.0, "mean_absolute_difference_in_changes_between_members_as_percent_of_their_mean_size": null}}}]}